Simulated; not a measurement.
{"formula": "Y4PtInGe4", "space_group": "C2/m", "property": "magnetic ground state among collinear orders", "method": {"name": "r²SCAN", "program": "dft", "known_error": "On metals with no moment on V to Ni or in an f shell in our tests, it told rightly whether a magnet has a net moment or is an antiferromagnet in 4 of 7, gave moments to 7 of 18 that have no magnetic order, and made weak magnets' moments several times too large. Its competing phases and elements may have used any of our builds. Put on one zero, their energies agreed within 0.13 meV per atom in nine of ten, but about one magnetic run in fifty ended in another state."}, "notes": ["The moments are spins alone, and a site's is that within a sphere whose radius is about 0.4 of its atom's shortest bond.", "A label such as Y1 counts that element's sites, in the structure's order.", "The values with spin–orbit coupling rest on a further run, with no atom moved and the spins started along c. All the others leave it out.", "The polarisation is averaged over about 0.1 eV."], "caution": "Some of these results are doubtful; see the notes after them.", "structure": {"cell": {"a": 20.273, "b": 4.286, "c": 10.413, "beta": 105.6}, "sites": [["Y", "4i", 0.278, 0, 0.1516], ["Y", "4i", 0.3681, 0, 0.5], ["Y", "4i", 0.3724, 0, 0.8582], ["Y", "4i", 0.4622, 0, 0.2259], ["Pt", "4i", 0.2399, 0, 0.6431], ["In", "2a", 0, 0, 0], ["In", "2c", 0, 0, 0.5], ["Ge", "4i", 0.0676, 0, 0.2865], ["Ge", "4i", 0.127, 0, 0.7005], ["Ge", "4i", 0.1413, 0, 0.9547], ["Ge", "4i", 0.1996, 0, 0.3713]], "relaxed_in": "r²SCAN", "starting_structure": "a guess, made by putting other elements into another crystal's structure, and relaxing or resizing it with learned potentials"}, "values": {"magnetic_order": "ferromagnetic", "kind_of_order_is_decided_in_this_method": false, "net_moment_μB_per_formula_unit": 0.43, "magnetisation_T": 0.023, "site_moments_μB": {"Y1": 0.09, "Y3": 0.04}, "spin_polarisation_at_fermi_level_percent": 3, "with_spin_orbit": {"net_spin_moment_μB_per_formula_unit": 0.41}, "without_it_on_the_same_k_points": {"net_spin_moment_μB_per_formula_unit": 0.42}, "list_of_orders": [{"order": "parallel spins", "energy_meV_per_magnetic_atom": 0}, {"order": "no moments", "energy_meV_per_magnetic_atom": 8.8}]}, "ground_state": {"method": "r²SCAN", "program": "dft", "energy_above_hull_meV_per_atom": 0}, "notes_on_the_results": {"notes": ["By their coarse meshes of k-points, the list's energies can be several meV off.", "The magnetic order is undecided, since no order with opposed spins was tried. The values are for parallel spins. DFT often gives a metal weak moments that the real one lacks, so this one's may not be real.", "This is the lowest state found from two collinear starts. The list's distances and energies, per magnetic atom, are from rougher runs with fewer k-points, on the structure relaxed from parallel spins. With the two compared states relaxed and with the full k-points, the best other state lies 7.3 meV per magnetic atom higher. Most of the moment lies outside the spheres of the atoms that count as magnetic, so these energies aren't couplings between those atoms' spins. The atoms that count as magnetic here are 1/4 of the Y."]}}